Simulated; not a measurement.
{"formula": "RaHgF4", "space_group": "C2/c", "property": "Bader charges", "method": {"name": "r²SCAN, with Bader's analysis of the density", "program": "our DFT code", "known_error": "In our tests on over 100 crystals, our DFT code's and VASP's mean charges of an element differed by 0.01 e in the median, and by about 0.3 e at most, in perchlorates, where our DFT code's match a calculation with all the electrons."}, "notes": ["Sites are numbered by element in the order of the structure's list, and are given only where an element's atoms differ by 0.05 e or more.", "A Bader charge is not an oxidation state: in a salt it's usually smaller, and in an alloy it also counts how the atoms share the space.", "Our own script averages the atoms' charges, and gives any maximum of the density on a bond between two like atoms of a non-metal or metalloid to those atoms.", "The values leave out spin–orbit coupling.", "The remaining notes are on the crystal's structure and ground state.", "Nearly all the compounds of Ra from which the hull is built are copies of like elements' compounds, so a missing competing phase is likelier than usual.", "The gap of a halide in r²SCAN is typically 25 to 35% too narrow, by our tests.", "With spin–orbit coupling a gap in r²SCAN is usually too narrow, so it needn't be nearer the real one than the gap without."], "caution": "The crystal's structure or ground state is in some doubt; see the notes after the results.", "structure": {"cell": {"a": 12.828, "b": 6.213, "c": 6.31, "beta": 114.18}, "sites": [["Ra", "4e", 0, 0.2289, 0.25], ["Hg", "4c", 0.25, 0.25, 0], ["F", "8f", 0.1088, 0.4211, -0.0004], ["F", "8f", 0.1473, 0.0336, 0.6481]], "relaxed_in": "r²SCAN", "starting_structure": "a guess, made by putting other elements into another crystal's structure, with its cell estimated from like compounds, by learned potentials and a fit to DFT's volumes"}, "values": {"mean_charges_e": {"Ra": 1.77, "Hg": 1.31, "F": -0.77}, "charges_of_unlike_sites_e": {"F1": -0.74, "F2": -0.8}, "mean_basin_volumes_Å3": {"Ra": 27.9, "Hg": 20.3, "F": 16.2}}, "ground_state": {"method": "r²SCAN", "program": "our DFT code", "energy_above_hull_meV_per_atom": 24, "magnetic_order": "none"}, "notes_on_the_results": {"notes": ["The remaining notes are on the crystal's structure and ground state.", "The crystal's relaxation moved far from the starting structure.", "Another structure of this formula, one built by analogy with a form of BaZnF₄, in space group Cmc2_1, lies 16 meV per atom below the crystal."]}, "run_times": {"this_property": ["Our DFT code, r²SCAN single point with Bader charges (12 atoms, 180 k-points): 46 s on 4 vCPUs (Intel Xeon)."]}}